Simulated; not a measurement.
{"material": "I-43d Bi₄Ge₃O₁₂(110) on Ama2 Sr₂GeSe₄(100)", "family": "junctions of semiconductors and insulators", "design": {"substrate": "Sr2GeSe4", "film": "Bi4Ge3O12", "fit": 1}, "method": "One abrupt interface between two stoichiometric slabs in vacuum, at 0 K, with the film strained to the substrate. Indices are on the axes of each space group's standard setting. Each crystal was relaxed beforehand in r²SCAN+rVV10 in VASP. The learned potential PET-MAD ranked its faces and endings, and with D3 chose the arrangement, and but for magnetic metals and some other magnets set the film's thinning and inner displacements and each slab's far face, which DFT holds as they are. r²SCAN+rVV10 in our DFT code (PAW, 480 eV, dipole correction) relaxed up to 6 Å on each side of the interface, and the same atoms of each slab alone, for up to three pairs of endings. The values are those of the pair with the highest work of separation less the cost of its two cuts, which is the potential's less what the bare slabs gain in DFT. That pair's bare film is then compared, by its shape, with a table, made once beforehand, of the substrates that this library's calculations relaxed for the same cut of its face. Here the most like of them lies clearly above the lowest in a cell that tiles this one, of those with no more paired anions. So the film is also started from that lowest slab, strained to fit, and relaxed and run in the same way as the search's. It ends 0.17 J/m² lower, so the work of separation, the film's bare levels and the dipole are that film's. The field that carries the film's band edges to the interface in the joined cell is still fitted with the search's own film. Band edges are those of the unstrained bulk crystals in HSE06, plus any spin–orbit shift, lined up by the atoms' potentials in each slab's middle, and followed to the interface along any field there. The spin–orbit shifts of Bi₄Ge₃O₁₂ are HSE06's own, on that build. They're how far the whole zone's edges move, against the mean potential, when the coupling is turned on. The spin–orbit shifts of Sr₂GeSe₄ are from r²SCAN in VASP.", "check_against_measurements": {"summary": "The valence offsets were compared with published measurements on 103 pairs, whatever face was measured, and the conduction offsets on 40, many of them derived from measured gaps. They were 0.91 and 0.93 eV off (root mean square). Half of the valence offsets were within 0.38 eV, but 19 missed by over 1 eV, and the worst by 3.9 eV. Sorted afterwards, those with a face that is said to be made neutral by a partly filled plane, or with a warning of a field, did no better than predicting no change, and those with a gap of over 6 eV were about 1.2 eV off. The work and the dipole are unchecked. About a fifth of the library was added after this comparison: most of its magnets, ordered alloys and semimetals, every crystal of over 24 atoms, and those with Pr, Nd or a noble gas.", "properties": {"valence offset": {"bar": "missed, with a mean error in a change of 0.92 eV, against a bar of 0.35 and 1.76 for predicting no change", "least_change_taken_as_resolved": "0.95 eV"}, "conduction offset": {"bar": "missed, with a mean error in a change of 0.70 eV, against a bar of 0.35 and 1.42 for predicting no change", "least_change_taken_as_resolved": "0.95 eV"}}}, "warnings": ["Only those faces of Bi₄Ge₃O₁₂ that have small cells were tried, so it may have one of lower energy.", "Nothing tests how far the two crystals would react in time, or whether this interface could be grown. Other faces, endings or oxygen contents can give very different values."], "caution": "Some of these results are doubtful; see the notes after them.", "substrate": {"formula": "Sr2GeSe4", "space_group": "Ama2", "lattice_lengths_A": [10.294, 10.559, 7.439], "face": "(100)", "cells_in_the_ending": 2, "outer_planes_before_relaxing": "Sr, Se₂ at 0.6 Å, Sr₂Ge₂Se₄ at 2.6 Å", "on_the_relaxed_bare_face": "each element's outermost atom lies at a depth of 0.0 Å for Sr, 0.2 Å for Se and 2.1 Å for Ge", "hse06_gap_eV": 2.63, "r2scan_rvv10_gap_without_spin_orbit_coupling_eV": 2.13, "spin_orbit_coupling_included": true, "bare_ionisation_energy_eV": 5.09, "bare_electron_affinity_eV": 2.46}, "film": {"formula": "Bi4Ge3O12", "space_group": "I-43d", "lattice_lengths_A": [10.468, 10.468, 10.468], "face": "(110)", "cells_in_the_ending": 1, "outer_planes_before_relaxing": "Bi, O₂ at 0.5 Å, GeO₂ at 1.1 Å, BiO at 1.3 Å (the cut goes through a plane of Bi₂, and leaves it partly filled, with Bi)", "on_the_relaxed_bare_face": "each element's outermost atom lies at a depth of 0.0 Å for O, 0.8 Å for Bi and 1.3 Å for Ge", "note": "The lattice lengths are the unstrained crystal's, and the bare levels the strained film's.", "hse06_gap_eV": 4.44, "r2scan_rvv10_gap_without_spin_orbit_coupling_eV": 4.15, "spin_orbit_coupling_included": true, "bare_ionisation_energy_eV": 7.26, "bare_electron_affinity_eV": 2.82}, "fit": "2 cells of Bi₄Ge₃O₁₂(110) on 4 of Sr₂GeSe₄(100), with [001] along [010], in 157.1 Å² and 302 atoms; the film is strained by +0.9% and +0.5% in the plane and −0.1% along its normal", "values": {"valence_offset_eV": -1.0, "conduction_offset_eV": 0.81, "work_of_separation_J_per_m2": 0.77, "shortest_distance_across_A": 2.33, "interface_dipole_eV": 1.17, "alignment": "straddling (type I), with the lower conduction edge in Sr₂GeSe₄ and the higher valence edge in Sr₂GeSe₄"}, "standard_errors": {}, "definitions": {"valence_offset_eV": "The film's valence edge less the substrate's.", "conduction_offset_eV": "The film's conduction edge less the substrate's.", "work_of_separation_J_per_m2": "The energy to part the interface into two relaxed slabs, with the film still strained.", "shortest_distance_across_A": "The shortest distance between an atom of the substrate and one of the film.", "interface_dipole_eV": "How far joining raises the film's levels against the substrate's, from where a common vacuum level puts them."}, "search": ["the learned potential PET-MAD, with D3's dispersion, relaxed 64 placings of 2 pairs of endings, and has a work of separation of 0.96 J/m² for this one, against its own bare slabs", "Sr₂GeSe₄(100) is made neutral by a partly filled outer plane, and ends, before relaxing and in 2 cells of its face, in Sr, Se₂ at 0.6 Å, Sr₂Ge₂Se₄ at 2.6 Å", "Bi₄Ge₃O₁₂ ends, before relaxing and in one cell of its face, in Bi, O₂ at 0.5 Å, GeO₂ at 1.1 Å, BiO at 1.3 Å (the cut goes through a plane of Bi₂, and leaves it partly filled, with Bi)"], "other_endings": ["with Bi₄Ge₃O₁₂ ending in O, Bi at 0.6 Å, O at 1.0 Å, GeO₂ at 1.7 Å (the cut goes through a plane of GeO₂, and leaves it partly filled, with O), the search's own cells rank 0.04 J/m² behind in the same DFT, and that pair was taken no further"], "bonding": "shortest distance across 2.33 Å (Ge–Se, the film's atom first); contacts within 1.17 times their covalent radii and 0.7 Å of both atoms' shortest: Ge–Se 1.3 per nm² at 2.33–2.39 Å, O–Sr 5.7 per nm² at 2.36–2.95 Å, Bi–Se 0.6 per nm² at 3.05 Å, Ge–Sr 0.6 per nm² at 3.12 Å", "structure": {"cell_A": [[-8.632, 6.081, 0.0], [-8.568, -12.163, 0.0], [0.0, 0.0, 51.84]], "symbols": "Sr Se Se Sr Ge Se Se Sr Ge Se Se Se Se Sr Sr Se Se Sr Ge Se Se Sr Ge Se Se Se Se Sr Sr Se Se Sr Ge Se Se Sr Ge Se Se Se Se Sr Sr Se Se Sr Ge Se Se Sr Ge Se Se Se Se Sr Sr Se Se Sr Ge Se Se Sr Ge Se Se Se Se Sr Sr Se Se Sr Ge Se Se Sr Ge Se Se Se Se Sr Sr Se Se Sr Ge Se Se Sr Ge Se Se Se Se Sr Sr Se Se Sr Ge Se Se Sr Ge Se Se Se Se Sr Bi O O Ge O O Bi O O Ge O O Bi O O Ge O O Bi Bi O O Ge O O Bi O O Ge O O Bi O O Ge O O Bi Bi O O Ge O O Bi O O Ge O O Bi O O Ge O O Bi Bi O O Ge O O Bi O O Ge O O Bi O O Ge O O Bi Bi O O Ge O O Bi O O Ge O O Bi O O Ge O O Bi Bi O O Ge O O Bi O O Ge O O Bi O O Ge O O Bi Bi O O Ge O O Bi O O Ge O O Bi O O Ge O O Bi Bi O O Ge O O Bi O O Ge O O Bi O O Ge O O Bi Bi O O Ge O O Bi O O Ge O O Bi O O Ge O O Bi Bi O O Ge O O Bi O O Ge O O Bi O O Ge O O Bi", "substrate_atoms": 112, "positions_from_the_learned_potential_A": [[-12.8, -0.06, 6.72], [-9.77, 0.45, 7.03], [-2.83, 0.77, 6.95], [-3.65, -1.39, 9.02], [-8.75, 1.69, 8.77], [-4.06, -4.35, 8.96], [-9.14, 4.05, 8.85], [-9.79, -1.81, 9.24], [-6.43, -4.13, 8.88], [-6.43, 1.5, 8.51], [-6.77, -1.83, 8.73], [-9.45, 0.82, 10.86], [-3.05, 0.97, 10.86], [-12.92, -0.02, 11.41], [-6.43, 0.11, 11.33], [-4.64, -2.59, 12.03], [-6.81, 3.5, 12.03], [-8.89, 2.21, 13.98], [-3.93, -1.44, 13.98], [-11.46, 0.68, 13.98], [-1.6, -1.0, 13.98], [-6.72, -3.87, 13.98], [-10.39, -1.44, 13.98], [-5.0, 0.68, 13.98], [-8.06, -1.0, 13.98], [-4.64, -2.59, 15.93], [-6.81, 3.5, 15.93], [-12.92, 0.0, 16.56], [-6.46, 0.0, 16.56], [-9.51, 0.85, 17.18], [-3.05, 0.85, 17.18], [-3.56, -1.55, 19.13], [-8.67, 1.89, 19.13], [-4.13, -4.48, 19.13], [-9.03, 4.23, 19.13], [-10.01, -1.55, 19.13], [-6.49, -4.19, 19.13], [-6.31, 1.6, 19.13], [-6.86, -1.85, 19.13], [-9.51, 0.85, 21.08], [-3.05, 0.85, 21.08], [-4.38, -5.97, 21.88], [-6.38, 0.01, 21.76], [-4.12, -2.64, 22.34], [-6.9, 3.66, 22.13], [-9.52, 2.66, 23.64], [-3.64, -1.3, 24.21], [-11.18, 0.2, 24.59], [-1.45, -0.48, 24.39], [-6.51, -4.16, 25.59], [-9.95, -1.53, 23.76], [-5.06, 0.53, 24.47], [-7.76, -1.46, 24.28], [-3.54, -3.03, 25.94], [-7.28, 3.04, 25.68], [-6.01, 0.69, 27.41], [-17.08, -6.14, 6.72], [-14.05, -5.63, 7.03], [-7.11, -5.31, 6.95], [-7.93, -7.47, 9.02], [-13.03, -4.39, 8.77], [-8.34, -10.43, 8.96], [-13.43, -2.03, 8.85], [-14.08, -7.89, 9.24], [-10.72, -10.21, 8.88], [-10.71, -4.58, 8.51], [-11.05, -7.91, 8.73], [-13.74, -5.26, 10.86], [-7.33, -5.12, 10.86], [-8.63, 6.06, 11.41], [-10.71, -5.97, 11.33], [-8.92, -8.67, 12.03], [-11.09, -2.59, 12.03], [-13.18, -3.87, 13.98], [-8.22, -7.52, 13.98], [-15.74, -5.4, 13.98], [-5.89, -7.08, 13.98], [-11.0, -9.95, 13.98], [-14.68, -7.52, 13.98], [-9.28, -5.4, 13.98], [-12.35, -7.08, 13.98], [-8.92, -8.67, 15.93], [-11.09, -2.59, 15.93], [-17.2, -6.08, 16.56], [-10.74, -6.08, 16.56], [-13.79, -5.24, 17.18], [-7.33, -5.24, 17.18], [-7.84, -7.63, 19.13], [-12.95, -4.19, 19.13], [-8.42, -10.56, 19.13], [-13.32, -1.85, 19.13], [-14.3, -7.63, 19.13], [-10.78, -10.27, 19.13], [-10.59, -4.48, 19.13], [-11.14, -7.93, 19.13], [-13.79, -5.24, 21.08], [-7.33, -5.24, 21.08], [-8.39, -11.89, 21.81], [-10.63, -6.01, 21.75], [-8.82, -8.58, 22.21], [-11.1, -2.67, 22.14], [-13.36, -3.92, 24.01], [-8.2, -7.41, 24.18], [-15.8, -5.42, 24.61], [-5.87, -7.17, 24.46], [-11.2, -9.81, 23.82], [-14.9, -7.55, 24.23], [-9.01, -5.24, 24.18], [-12.56, -7.12, 24.28], [-9.31, -8.5, 25.96], [-11.24, -3.84, 26.21], [-11.96, -7.34, 27.35], [-3.02, 0.99, 44.99], [-4.82, 2.0, 44.8], [-7.94, -4.16, 45.12], [-9.18, 0.72, 43.7], [-9.29, 2.11, 44.66], [-10.53, -9.46, 43.85], [-6.53, -2.74, 44.45], [-13.67, -7.24, 44.01], [-3.46, -1.23, 44.62], [-5.3, 3.22, 43.63], [-7.75, -0.25, 43.66], [-6.94, 2.85, 43.13], [-8.78, 3.91, 43.55], [-3.16, 0.56, 42.91], [-5.42, -1.37, 42.56], [-3.72, -1.18, 42.89], [-7.54, -3.28, 42.62], [-4.4, 3.02, 42.1], [-10.98, -10.05, 41.59], [-6.6, 0.41, 41.97], [-8.98, 1.31, 41.8], [-3.02, -2.03, 41.56], [-7.99, -2.74, 41.03], [-1.11, 0.11, 40.82], [-7.7, -1.04, 40.75], [-13.25, -7.16, 40.76], [-11.28, -8.02, 40.34], [-3.71, 0.94, 40.31], [-9.67, 1.72, 40.16], [-7.03, -3.69, 39.93], [-9.59, 3.43, 39.76], [-2.46, -1.07, 39.56], [-6.32, 0.85, 39.52], [-5.24, 3.43, 39.36], [-4.82, 1.72, 39.23], [-4.05, -3.03, 38.95], [-9.16, 0.86, 38.72], [-7.51, -0.53, 38.31], [-7.52, 4.03, 38.31], [-9.15, -3.7, 37.9], [-4.07, 1.53, 37.67], [-4.81, -2.84, 37.38], [-5.22, -1.13, 37.26], [-6.31, -3.71, 37.1], [-11.04, -8.67, 37.06], [-9.57, -1.13, 36.86], [-7.05, 0.86, 36.69], [-9.65, -2.84, 36.46], [-12.28, -6.55, 36.22], [-2.63, -0.45, 36.05], [-4.62, 0.44, 35.86], [-7.77, 3.44, 35.82], [-9.76, -7.59, 35.66], [-8.05, 1.73, 35.54], [-11.9, -9.57, 35.26], [-8.69, -3.05, 35.01], [-15.42, -7.16, 34.61], [-11.12, -5.63, 34.61], [-4.39, -1.53, 34.22], [-7.63, 1.07, 33.97], [-12.32, -8.92, 33.69], [-5.49, 3.05, 33.56], [-12.04, -7.2, 33.4], [-8.92, -1.08, 33.36], [-6.93, -1.97, 33.17], [-8.01, 4.09, 33.0], [-5.35, -1.34, 32.75], [-11.29, -9.82, 32.56], [-5.25, 0.4, 32.42], [-6.79, 1.97, 32.17], [-2.05, -2.18, 32.12], [-9.54, -2.68, 32.03], [-9.12, -4.36, 31.86], [-8.28, -0.08, 31.51], [-4.81, -2.12, 31.3], [-11.87, -6.56, 30.9], [-3.25, 0.92, 31.07], [-4.75, 2.48, 30.7], [-8.46, -4.56, 30.25], [-9.0, 0.09, 29.92], [-9.61, 1.73, 29.83], [-10.49, -10.22, 29.62], [-6.85, -2.66, 29.39], [-13.77, -7.25, 29.27], [-2.68, -2.35, 29.2], [-5.33, 3.17, 29.18], [-7.96, -0.46, 28.64], [-6.92, 2.44, 29.0], [-8.86, 3.41, 28.58], [-3.21, -0.05, 27.7], [-5.42, -1.6, 28.14], [-3.69, -1.7, 27.93], [-7.46, -3.88, 27.73], [-4.4, 2.69, 27.8], [-9.81, -11.08, 27.56], [-11.62, -2.05, 44.99], [-13.42, -1.04, 44.8], [-7.98, 4.96, 45.12], [-9.15, -8.4, 43.7], [-9.26, -7.01, 44.66], [-10.56, -0.34, 43.85], [-15.13, -5.78, 44.45], [-5.07, -4.2, 44.01], [-12.06, -4.27, 44.62], [-5.27, -5.9, 43.63], [-7.72, -9.37, 43.66], [-6.91, -6.28, 43.13], [-8.75, -5.21, 43.55], [-11.76, -2.48, 42.91], [-14.02, -4.41, 42.56], [-12.32, -4.22, 42.89], [-16.14, -6.32, 42.62], [-4.37, -6.11, 42.1], [-11.02, -0.93, 41.59], [-6.57, -8.71, 41.97], [-8.95, -7.81, 41.8], [-11.62, -5.07, 41.56], [-16.59, -5.78, 41.03], [-9.72, -2.93, 40.82], [-7.66, -10.16, 40.75], [-4.65, -4.12, 40.76], [-11.31, 1.1, 40.34], [-12.31, -2.1, 40.31], [-9.64, -7.4, 40.16], [-15.63, -6.73, 39.93], [-9.55, -5.69, 39.76], [-11.06, -4.11, 39.56], [-6.29, -8.27, 39.52], [-5.2, -5.69, 39.36], [-13.43, -1.32, 39.23], [-12.65, -6.07, 38.95], [-9.12, -8.26, 38.72], [-7.47, -9.65, 38.31], [-7.49, -5.09, 38.31], [-0.54, -0.66, 37.9], [-12.67, -1.51, 37.67], [-13.41, -5.88, 37.38], [-13.82, -4.17, 37.26], [-14.91, -6.75, 37.1], [-11.08, 0.45, 37.06], [-9.54, -10.25, 36.86], [-7.02, -8.26, 36.69], [-1.05, 0.2, 36.46], [-3.68, -3.51, 36.22], [-11.23, -3.49, 36.05], [-13.22, -2.6, 35.86], [-7.74, -5.69, 35.82], [-9.79, 1.53, 35.66], [-8.02, -7.4, 35.54], [-11.93, -0.45, 35.26], [-0.09, -0.01, 35.01], [-6.82, -4.12, 34.61], [-2.52, -2.59, 34.61], [-12.99, -4.57, 34.22], [-7.6, -8.06, 33.97], [-12.35, 0.21, 33.69], [-5.46, -6.07, 33.56], [-3.44, -4.16, 33.4], [-8.89, -10.2, 33.36], [-15.53, -5.01, 33.17], [-7.98, -5.03, 33.0], [-13.96, -4.36, 32.77], [-11.29, -0.62, 32.57], [-13.88, -2.63, 32.43], [-6.75, -7.13, 32.17], [-10.63, -5.23, 32.09], [-0.96, 0.36, 32.0], [-9.17, 4.74, 31.87], [-8.42, -9.06, 31.51], [-13.41, -5.09, 31.28], [-3.26, -3.62, 30.93], [-11.87, -2.12, 31.11], [-4.73, -6.65, 30.67], [-8.37, 4.47, 30.35], [-9.15, -9.04, 29.92], [-9.82, -7.47, 29.53], [-10.51, -0.89, 29.73], [-15.44, -5.53, 29.35], [-5.26, -4.19, 29.58], [-11.51, -5.35, 29.04], [-5.31, -5.9, 29.18], [-8.09, -9.8, 28.74], [-6.89, -6.61, 28.92], [-8.68, -5.64, 28.41], [-12.44, -2.55, 28.82], [-14.06, -4.85, 27.83], [-12.49, -4.18, 28.13], [-8.35, 5.76, 28.01], [-4.27, -6.02, 27.76], [-11.22, -1.17, 27.64]], "relaxed_positions_A": [[-12.8, -0.06, 6.72], [-9.77, 0.45, 7.03], [-2.83, 0.77, 6.95], [-3.65, -1.39, 9.02], [-8.75, 1.69, 8.77], [-4.06, -4.35, 8.96], [-9.14, 4.05, 8.85], [-9.79, -1.81, 9.24], [-6.43, -4.13, 8.88], [-6.43, 1.5, 8.51], [-6.77, -1.83, 8.73], [-9.45, 0.82, 10.86], [-3.05, 0.97, 10.86], [-12.92, -0.02, 11.41], [-6.43, 0.11, 11.33], [-4.64, -2.59, 12.03], [-6.81, 3.5, 12.03], [-8.89, 2.21, 13.98], [-3.93, -1.44, 13.98], [-11.46, 0.68, 13.98], [-1.6, -1.0, 13.98], [-6.72, -3.87, 13.98], [-10.39, -1.44, 13.98], [-5.0, 0.68, 13.98], [-8.06, -1.0, 13.98], [-4.64, -2.59, 15.93], [-6.81, 3.5, 15.93], [-12.92, 0.0, 16.56], [-6.46, 0.0, 16.56], [-9.51, 0.85, 17.18], [-3.05, 0.85, 17.18], [-3.56, -1.55, 19.13], [-8.67, 1.89, 19.13], [-4.13, -4.48, 19.13], [-9.03, 4.23, 19.13], [-10.01, -1.55, 19.13], [-6.49, -4.19, 19.13], [-6.31, 1.6, 19.13], [-6.86, -1.85, 19.13], [-9.51, 0.85, 21.08], [-3.05, 0.85, 21.08], [-4.39, -5.99, 21.86], [-6.4, -0.05, 21.75], [-4.11, -2.66, 22.34], [-6.92, 3.65, 22.13], [-9.52, 2.66, 23.63], [-3.64, -1.3, 24.21], [-11.2, 0.2, 24.59], [-1.45, -0.47, 24.39], [-6.49, -4.17, 25.58], [-9.96, -1.54, 23.79], [-5.08, 0.52, 24.46], [-7.78, -1.43, 24.35], [-3.55, -3.01, 25.96], [-7.3, 3.06, 25.71], [-6.03, 0.69, 27.4], [-17.08, -6.14, 6.72], [-14.05, -5.63, 7.03], [-7.11, -5.31, 6.95], [-7.93, -7.47, 9.02], [-13.03, -4.39, 8.77], [-8.34, -10.43, 8.96], [-13.43, -2.03, 8.85], [-14.08, -7.89, 9.24], [-10.72, -10.21, 8.88], [-10.71, -4.58, 8.51], [-11.05, -7.91, 8.73], [-13.74, -5.26, 10.86], [-7.33, -5.12, 10.86], [-8.63, 6.06, 11.41], [-10.71, -5.97, 11.33], [-8.92, -8.67, 12.03], [-11.09, -2.59, 12.03], [-13.18, -3.87, 13.98], [-8.22, -7.52, 13.98], [-15.74, -5.4, 13.98], [-5.89, -7.08, 13.98], [-11.0, -9.95, 13.98], [-14.68, -7.52, 13.98], [-9.28, -5.4, 13.98], [-12.35, -7.08, 13.98], [-8.92, -8.67, 15.93], [-11.09, -2.59, 15.93], [-17.2, -6.08, 16.56], [-10.74, -6.08, 16.56], [-13.79, -5.24, 17.18], [-7.33, -5.24, 17.18], [-7.84, -7.63, 19.13], [-12.95, -4.19, 19.13], [-8.42, -10.56, 19.13], [-13.32, -1.85, 19.13], [-14.3, -7.63, 19.13], [-10.78, -10.27, 19.13], [-10.59, -4.48, 19.13], [-11.14, -7.93, 19.13], [-13.79, -5.24, 21.08], [-7.33, -5.24, 21.08], [-8.4, -11.88, 21.81], [-10.62, -6.01, 21.74], [-8.83, -8.59, 22.2], [-11.08, -2.68, 22.15], [-13.35, -3.93, 24.02], [-8.19, -7.42, 24.18], [-15.81, -5.41, 24.63], [-5.86, -7.18, 24.48], [-11.21, -9.8, 23.83], [-14.92, -7.54, 24.22], [-9.01, -5.26, 24.2], [-12.56, -7.11, 24.27], [-9.32, -8.49, 25.98], [-11.23, -3.84, 26.21], [-11.98, -7.32, 27.33], [-3.02, 0.99, 44.98], [-4.82, 2.0, 44.79], [-7.95, -4.17, 45.11], [-9.18, 0.72, 43.69], [-9.3, 2.1, 44.65], [-10.53, -9.46, 43.84], [-6.53, -2.74, 44.43], [-13.67, -7.25, 44.0], [-3.46, -1.23, 44.61], [-5.3, 3.22, 43.62], [-7.75, -0.25, 43.65], [-6.94, 2.84, 43.12], [-8.79, 3.91, 43.53], [-3.16, 0.56, 42.9], [-5.43, -1.37, 42.55], [-3.72, -1.18, 42.88], [-7.54, -3.28, 42.61], [-4.4, 3.01, 42.09], [-10.99, -10.05, 41.58], [-6.6, 0.41, 41.96], [-8.98, 1.31, 41.79], [-3.02, -2.03, 41.55], [-7.99, -2.74, 41.02], [-1.12, 0.11, 40.81], [-7.7, -1.04, 40.74], [-13.25, -7.16, 40.75], [-11.28, -8.03, 40.32], [-3.72, 0.94, 40.3], [-9.67, 1.72, 40.15], [-7.04, -3.7, 39.92], [-9.59, 3.43, 39.75], [-2.46, -1.08, 39.55], [-6.32, 0.85, 39.51], [-5.24, 3.43, 39.35], [-4.83, 1.72, 39.22], [-4.05, -3.04, 38.94], [-9.16, 0.86, 38.71], [-7.51, -0.54, 38.3], [-7.53, 4.03, 38.3], [-9.15, -3.71, 37.89], [-4.07, 1.53, 37.65], [-4.81, -2.84, 37.37], [-5.22, -1.13, 37.25], [-6.31, -3.71, 37.09], [-11.05, -8.68, 37.05], [-9.57, -1.13, 36.85], [-7.05, 0.86, 36.68], [-9.66, -2.84, 36.45], [-12.28, -6.56, 36.21], [-2.63, -0.45, 36.04], [-4.62, 0.44, 35.85], [-7.77, 3.43, 35.81], [-9.76, -7.6, 35.65], [-8.05, 1.72, 35.53], [-11.9, -9.58, 35.25], [-8.69, -3.05, 35.0], [-15.42, -7.16, 34.6], [-11.12, -5.64, 34.6], [-4.39, -1.53, 34.21], [-7.63, 1.06, 33.96], [-12.32, -8.92, 33.68], [-5.49, 3.05, 33.55], [-12.05, -7.21, 33.39], [-8.92, -1.08, 33.35], [-6.93, -1.97, 33.16], [-8.01, 4.09, 32.99], [-5.35, -1.34, 32.74], [-11.3, -9.82, 32.55], [-5.26, 0.39, 32.41], [-6.79, 1.96, 32.16], [-2.06, -2.17, 32.12], [-9.53, -2.68, 32.02], [-9.13, -4.37, 31.85], [-8.29, -0.08, 31.51], [-4.8, -2.12, 31.29], [-11.86, -6.56, 30.89], [-3.25, 0.94, 31.03], [-4.75, 2.49, 30.69], [-8.49, -4.57, 30.23], [-9.01, 0.09, 29.91], [-9.62, 1.73, 29.83], [-10.49, -10.2, 29.61], [-6.84, -2.67, 29.38], [-13.79, -7.25, 29.26], [-2.68, -2.33, 29.22], [-5.34, 3.17, 29.16], [-7.98, -0.44, 28.63], [-6.93, 2.44, 29.02], [-8.86, 3.4, 28.58], [-3.19, -0.03, 27.74], [-5.41, -1.57, 28.19], [-3.68, -1.68, 27.94], [-7.43, -3.88, 27.72], [-4.4, 2.7, 27.79], [-9.77, -11.08, 27.54], [-11.62, -2.06, 44.98], [-13.42, -1.04, 44.79], [-7.98, 4.96, 45.11], [-9.15, -8.41, 43.69], [-9.27, -7.02, 44.65], [-10.57, -0.34, 43.84], [-15.13, -5.79, 44.43], [-5.07, -4.21, 44.0], [-12.06, -4.28, 44.61], [-5.27, -5.9, 43.62], [-7.72, -9.38, 43.65], [-6.91, -6.28, 43.12], [-8.76, -5.22, 43.53], [-11.76, -2.49, 42.9], [-14.03, -4.41, 42.55], [-12.32, -4.23, 42.88], [-16.14, -6.32, 42.61], [-4.37, -6.11, 42.09], [-11.02, -0.93, 41.58], [-6.57, -8.71, 41.96], [-8.95, -7.82, 41.79], [-11.62, -5.07, 41.55], [-16.59, -5.78, 41.02], [-9.72, -2.93, 40.81], [-7.67, -10.16, 40.74], [-4.65, -4.12, 40.75], [-11.32, 1.09, 40.32], [-12.32, -2.1, 40.3], [-9.64, -7.4, 40.15], [-15.64, -6.74, 39.92], [-9.56, -5.69, 39.75], [-11.06, -4.12, 39.55], [-6.29, -8.27, 39.51], [-5.21, -5.7, 39.35], [-13.43, -1.32, 39.22], [-12.65, -6.08, 38.94], [-9.13, -8.27, 38.71], [-7.48, -9.66, 38.3], [-7.5, -5.09, 38.3], [-0.55, -0.66, 37.89], [-12.67, -1.51, 37.65], [-13.41, -5.88, 37.37], [-13.82, -4.17, 37.25], [-14.91, -6.75, 37.09], [-11.08, 0.45, 37.05], [-9.54, -10.25, 36.85], [-7.02, -8.26, 36.68], [-1.06, 0.2, 36.45], [-3.68, -3.51, 36.21], [-11.23, -3.49, 36.04], [-13.22, -2.6, 35.85], [-7.74, -5.69, 35.81], [-9.79, 1.53, 35.65], [-8.02, -7.4, 35.53], [-11.93, -0.45, 35.25], [-0.09, -0.01, 35.0], [-6.82, -4.12, 34.6], [-2.52, -2.6, 34.6], [-12.99, -4.57, 34.21], [-7.6, -8.06, 33.96], [-12.36, 0.2, 33.68], [-5.46, -6.07, 33.55], [-3.45, -4.17, 33.39], [-8.89, -10.2, 33.35], [-15.53, -5.01, 33.16], [-7.98, -5.03, 32.99], [-13.96, -4.36, 32.76], [-11.3, -0.62, 32.56], [-13.9, -2.63, 32.43], [-6.75, -7.14, 32.16], [-10.64, -5.22, 32.09], [-0.96, 0.36, 31.99], [-9.18, 4.74, 31.86], [-8.42, -9.07, 31.51], [-13.4, -5.09, 31.27], [-3.26, -3.62, 30.93], [-11.87, -2.12, 31.1], [-4.72, -6.65, 30.67], [-8.37, 4.47, 30.34], [-9.15, -9.04, 29.91], [-9.81, -7.46, 29.54], [-10.52, -0.9, 29.73], [-15.44, -5.54, 29.37], [-5.27, -4.2, 29.6], [-11.51, -5.35, 29.05], [-5.32, -5.91, 29.18], [-8.09, -9.8, 28.74], [-6.9, -6.61, 28.93], [-8.68, -5.64, 28.4], [-12.45, -2.54, 28.82], [-14.06, -4.86, 27.85], [-12.49, -4.17, 28.13], [-8.33, 5.75, 28.02], [-4.28, -6.01, 27.77], [-11.22, -1.16, 27.63]], "largest_force_eV_per_A": 0.079}, "notes_on_the_results": {"warnings": ["Sr₂GeSe₄'s bare levels, and so the dipole, are those of its partly filled plane, and may be far from a real surface's. So may the line-up, where the crystals hardly bond.", "Bi₄Ge₃O₁₂'s bare levels, and so the dipole, are those of its partly filled plane, and may be far from a real surface's. So may the line-up, where the crystals hardly bond.", "The joined cell has rearranged, moving an atom of Sr in Sr₂GeSe₄ by 1.8 Å and an atom of Bi in Bi₄Ge₃O₁₂ by 1.6 Å, and another search could end elsewhere.", "The crystals have begun to react or mix, and the values include that. These atoms have lost at least half of their shortest bonds to their own crystal, and are bonded to the other: 1 Se of Sr₂GeSe₄ (from Ge to Ge).", "Alone, the slab of Bi₄Ge₃O₁₂ has rearranged, moving an atom of O by 2.8 Å. Its bare levels are that slab's, and the work is measured against it.", "The joined cell is the search's own, and wasn't started again from the lower bare film, so it may not be the lowest. A lower one would have a higher work, and could have another line-up and dipole.", "The comparison with measurements had each search's own bare slabs and joined cell, so it doesn't test a work that is found this way.", "The comparison with measurements had no search of the whole zone, and took every spin–orbit shift from r²SCAN, so it doesn't test how the edges of Bi₄Ge₃O₁₂ are found here."]}, "run_times": ["structure search with the learned potential PET-MAD and D3 (302 atoms): 1,474 s on 16 vCPUs (AMD EPYC).", "r²SCAN+rVV10 potentials and edges of a bulk crystal in our DFT code, 2 runs (14 to 38 atoms): 10 to 28 s each on 16 vCPUs (AMD EPYC).", "HSE06 band edges of a bulk crystal in our DFT code (14 atoms): 34 s on 16 vCPUs (AMD EPYC).", "HSE06 band edges of a bulk crystal in our DFT code (38 atoms): 45 s on 60 vCPUs (AMD EPYC).", "r²SCAN+rVV10 relaxation of a slab in our DFT code, 2 runs (302 atoms): 646 to 1,326 s each on 60 vCPUs (AMD EPYC, Intel Xeon).", "r²SCAN+rVV10 single point of a slab in our DFT code, 2 runs (302 atoms): 223 to 295 s each on 60 vCPUs (Intel Xeon).", "r²SCAN+rVV10 relaxation of a slab in our DFT code, 3 runs (112 to 190 atoms): 269 to 297 s each on 16 vCPUs (AMD EPYC, Intel Xeon).", "r²SCAN+rVV10 single point of a slab in our DFT code, 3 runs (112 to 190 atoms): 110 to 125 s each on 16 vCPUs (AMD EPYC, Intel Xeon).", "r²SCAN+rVV10 relaxation of the film that starts from the table's slab in our DFT code (190 atoms): 665 s on 16 vCPUs (Intel Xeon).", "r²SCAN+rVV10 single point of the film that starts from the table's slab in our DFT code (190 atoms): 120 s on 16 vCPUs (Intel Xeon).", "HSE06 band edges of Sr₂GeSe₄, at listed points and over the zone, in our DFT code (14 atoms): 49 s on 16 vCPUs (AMD EPYC).", "HSE06 band edges of Bi₄Ge₃O₁₂, at listed points and over the zone, in our DFT code (38 atoms): 43 s on 16 vCPUs (AMD EPYC).", "HSE06 band edges of Bi₄Ge₃O₁₂ over the zone, without and with spin–orbit coupling, each started from r²SCAN, in our DFT code (38 atoms): 4,048 s on 16 vCPUs (Intel Xeon)."]}